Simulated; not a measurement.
{"property": "binding of a point defect to a dislocation", "host": "Rh", "host_structure": "fcc", "dislocation": "1/2⟨110⟩ 60° dislocation", "burgers_vector": "1/2⟨110⟩, 2.67 Å long", "line": "⟨110⟩", "glide_plane": "{111}", "defect": "Au in place of Rh", "series": ["Substitutes for Rh, and its vacancy, at the 1/2⟨110⟩ 60° dislocation in Rh, by defect", "Au in place of Rh at the dislocations of Rh, by dislocation", "Substitutional Au at the 1/2⟨110⟩ 60° dislocation in fcc elements, by host"], "definition": "The defect's energy in the perfect crystal less that at its best place found at the core, each over the same cell without it, so that a positive value means attraction. The defect is defined by the atoms added and removed, and may take any shape.", "cell": "A periodic cell of 630 atoms, 8.0 Å long along the line, has two straight dislocations of opposite sign. Each lies 24 Å from the nearest other, and the cell was strained to cancel its mean normal stresses across the line, which leaves shear stresses of up to 1.8 GPa. Like dislocations repeat every 41 Å on a glide plane, which makes a split or spread core narrower than a lone one. One dislocation takes the defect.", "method": "Plane-wave PAW DFT in our DFT code, at 0 K, with no vibrations or spin–orbit coupling. Every run has a cutoff of 330 eV (the middle of its fade, and below the program's default for many elements), with our DFT code's larger frozen core for Rh, and Gaussian smearing of 0.25 eV. PBEsol relaxed the structures, at its own lattice. The values in r²SCAN and RPBE are single points on those, scaled to each one's own volume. Each supercell's energy follows our DFT code's search for lower electronic states, magnetic ones included. The reference is a perfect supercell of 243 atoms with the same length along the line. Forces are under 0.02 eV/Å, with the atoms over 11 Å across the line from the defect held, on a 1×1×2 k-mesh that is shifted by a quarter step. Half-shifted meshes of 2×3×8 and 3×3×8 in the two cells, run from the same moments with no new search, change PBEsol's binding by +0.03 eV, which is added to each method's value. They also decide between places within 0.08 eV.", "search": "At the core the learned potential PET-MAD made 42 relaxations, from unlike sites and from random leaps. DFT relaxed 5 structures: the lowest of those and some sites picked for their strain or bonding. The perfect crystal was searched likewise, with 1 in DFT.", "known_errors": "This kind of calculation narrowly missed its check against measurements. r²SCAN gave 9 of 13 bindings within a factor of 1.5 (median error 18%), while H in Al, N in Fe, O in Ta and Ag in Al were 36 to 70% too weak. Differences between like cases had 13 of 16 signs right, but a median error of 53%, where 50% was allowed. That covers only the hosts Al, Fe, Ni, Cu, Ag, Ta and W. In a test with embedded-atom potentials, this cell bound a vacancy 15% more strongly in Al and 26% more strongly in Cu than a cell over twice as wide. In 5 DFT repeats, a line at least half as long again changed the binding by 0.015 eV (3%) on average. In 11 random cases, a search twice as wide and from another seed changed none by over 0.03 eV (3%). On nine bindings in Al, Cu, Mo and W, eight of them in smaller cells, r²SCAN in VASP differed by 0.012 eV (2%) on average, and by at most 0.035 eV (9%). On 27 in Al, Nb and Ta it differed by 0.029 eV (4%) on average, and most for Fe, whose moments differed too: by 0.12 eV (14%) in Ta, and by 0.23 eV in Nb, where our DFT code found no binding. In 58 tests of r²SCAN, PBEsol and RPBE on small cells, these settings gave forces within 0.5% of those at 600 eV with the default cores.", "binding_energy_eV": {"PBEsol": 0.45, "r²SCAN": 0.47, "RPBE": 0.43}, "agreement": "All find attraction. They span 0.04 eV, or 9% of their mean size.", "by_place": {"about": "PBEsol's binding at each unlike place that it relaxed, on the relaxations' mesh, plus the finer meshes' change of the best place's binding. So the other rows can be 0.1 eV off.", "columns": ["x from the core's middle (Å)", "y", "the clean site's volume (% over the crystal's)", "nearest atoms", "binding (eV)"], "rows": [[-2.7, 1.3, 7.3, "13 Rh at 2.64–3.19 Å", 0.45], [4.7, 1.4, 5.1, "13 Rh at 2.64–3.24 Å", 0.38], [6.0, -0.8, -0.8, "11 Rh at 2.57–2.75 Å", 0.09], [3.1, -11.9, -0.2, "12 Rh at 2.70–2.73 Å", 0.01, "between the dislocations"], [-4.4, -3.1, -3.2, "12 Rh at 2.63–2.77 Å", -0.17]]}, "structures_in_PBEsol": {"about": "Of the main states. Atoms are given in Å from the guest, with z along the line, and at the core y normal to {111}. The crystal's nearest neighbours are 2.67 Å apart. A Löwdin charge depends on its basis, and suits only a comparison of the two places.", "clean_core": {"atoms_unlike_the_crystal's_by_common_neighbour_analysis_in_2.67_ang_of_line": {"hcp": 7, "other": 3}}, "at_the_core": {"ang_from_the_core's_middle": 3.0, "side": "away from the extra half-plane (stretched)", "clean_site's_Voronoi_volume_percent_over_the_crystal's": 7.3, "nearest_atoms": "13 Rh at 2.64–3.19 Å", "ang_off_its_site": 0.07, "host_atoms_that_moved_over_0.3_bonds": 0, "Lowdin_charge_e": 0.46, "moment_added_to_the_cell_muB": 0.0, "atoms": ["Au 0.00 0.00 0.00", "Rh -0.13 -2.32 1.26", "Rh -0.87 2.19 -1.26", "Rh 0.04 -0.02 -2.71", "Rh 0.04 0.00 2.71", "Rh -0.14 -2.31 -1.45", "Rh 1.68 2.16 0.14", "Rh -0.86 2.18 1.46", "Rh 2.60 -0.01 -1.32", "Rh -2.59 0.05 1.34", "Rh -2.59 0.05 -1.35", "Rh 2.60 0.00 1.37", "Rh 2.06 -2.23 -0.12", "Rh -2.32 -2.20 -0.07", "Rh 1.61 2.12 -2.53", "Rh 1.62 2.12 2.81", "Rh -3.26 2.25 0.07", "Rh 2.05 -2.23 2.56"]}, "in_the_perfect_crystal": {"nearest_atoms": "12 Rh at 2.71–2.72 Å", "ang_off_its_site": 0.0, "host_atoms_that_moved_over_0.3_bonds": 0, "Lowdin_charge_e": 0.51, "moment_added_to_the_cell_muB": 0.0, "atoms": ["Au 0.00 0.00 0.00", "Rh 0.00 0.00 -2.71", "Rh 0.00 0.00 2.71", "Rh -0.78 2.22 -1.35", "Rh -2.35 0.00 -1.35", "Rh 0.78 -2.22 1.35", "Rh 2.35 0.00 1.35", "Rh 0.78 -2.22 -1.36", "Rh -2.35 0.00 1.36", "Rh -0.78 2.22 1.36", "Rh 2.35 0.00 -1.36", "Rh -1.57 -2.22 0.00", "Rh 1.57 2.22 0.00", "Rh -1.54 -2.18 -2.67", "Rh 1.54 2.18 -2.67", "Rh 1.54 2.18 2.67", "Rh -1.54 -2.18 2.67", "Rh -3.09 2.18 0.00", "Rh 3.09 -2.18 0.00"]}}, "run_times": ["PBEsol relaxation of the host alone in the dipole's cell, with a search for lower electronic states, in our DFT code (630 atoms): 153 s on one H200.", "a search of a defect's sites and shapes, with the learned potential PET-MAD, 2 runs (243 to 630 atoms): 66 to 189 s each on 16 vCPUs (Intel Xeon).", "PBEsol relaxation of the defect in the dipole's cell, with a search for lower electronic states, in our DFT code, 4 runs (630 atoms): 143 to 147 s each on one H100.", "PBEsol relaxation of the defect in the dipole's cell, with a search for lower electronic states, in our DFT code (630 atoms): 139 s on one H200.", "PBEsol single point of the host alone in the dipole's cell, on a finer mesh, in our DFT code (630 atoms): 138 s on one H200.", "PBEsol single point of the defect in the dipole's cell, on a finer mesh, in our DFT code (630 atoms): 145 s on one H200.", "PBEsol single point of the defect in the dipole's cell, on a finer mesh, in our DFT code (630 atoms): 195 s on one H100.", "r²SCAN single point of the defect in the dipole's cell, with a search for lower electronic states, in our DFT code (630 atoms): 263 s on one H100.", "r²SCAN single point of the host alone in the dipole's cell, with a search for lower electronic states, in our DFT code (630 atoms): 235 s on one H200.", "RPBE single point of the defect in the dipole's cell, with a search for lower electronic states, in our DFT code (630 atoms): 140 s on one H100.", "RPBE single point of the host alone in the dipole's cell, with a search for lower electronic states, in our DFT code (630 atoms): 135 s on one H200.", "PBEsol relaxation of the host alone in the perfect supercell, with a search for lower electronic states, in our DFT code (243 atoms): 627 s on 16 vCPUs (AMD EPYC).", "PBEsol relaxation of the defect in the perfect supercell, with a search for lower electronic states, in our DFT code (243 atoms): 556 s on 16 vCPUs (AMD EPYC).", "PBEsol single point of the host alone in the perfect supercell, on a finer mesh, in our DFT code (243 atoms): 26 s on one H100.", "PBEsol single point of the defect in the perfect supercell, on a finer mesh, in our DFT code (243 atoms): 29 s on one H200.", "r²SCAN single point of the defect in the perfect supercell, with a search for lower electronic states, in our DFT code (243 atoms): 946 s on 16 vCPUs (AMD EPYC).", "r²SCAN single point of the host alone in the perfect supercell, with a search for lower electronic states, in our DFT code (243 atoms): 1,103 s on 16 vCPUs (AMD EPYC).", "RPBE single point of the defect in the perfect supercell, with a search for lower electronic states, in our DFT code (243 atoms): 528 s on 16 vCPUs (AMD EPYC).", "RPBE single point of the host alone in the perfect supercell, with a search for lower electronic states, in our DFT code (243 atoms): 514 s on 16 vCPUs (AMD EPYC)."]}